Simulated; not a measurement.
{"property": "local vibrational modes of a defect", "host": "hafnon, HfSiO₄", "formula": "HfSiO4", "defect": "Al on a site of Si paired with Si on a site of Hf", "symbol": "Al_Si–Si_Hf", "charge": "-2", "space_group_of_the_host": "I4_1/amd", "series": ["Local modes of Al on a site of Si paired with another defect, in hafnon, HfSiO₄", "Local modes of Al_Si–Si_Hf in hafnon, HfSiO₄, by charge", "Local modes of Al_Si–Si_Hf(-2) across hosts"], "method": "Every value is calculated by DFT, and not measured, in the plane-wave PAW program VASP 6.6.1, and is in the meta-GGA r²SCAN unless it's under another method's name. The cell has 96 sites, on the lattice of r²SCAN in our DFT code, with one mean-value k-point, a cutoff of 500 eV and the PAW files Al, Hf_sv_GW, O_GW_new and Si. Its charge has a uniform background, and its forces no correction for that. Each run began with a rough one in PBEsol, from neutral atoms, whose mismatch in charge can set off a BRMIX warning there. The form and spin that it starts from were the lowest at this charge in HSE06, in a search of many sites, shapes and spins in our DFT code, on an earlier build, in which this charge is stable for some Fermi levels. That leaves out states whose carrier spreads into the host's bands. Such a search misses a lower form in about 4% of cases. r²SCAN relaxed that start, and moved the light atom (Al#1) by ±0.02 Å along three axes. The other force constants began as the perfect supercell's in r²SCAN, with guessed springs for new bonds. Those that a local mode needs were then calculated, by further moves along it, until at least 95% of it lay along calculated moves. That analysis is by our own code. To compare methods, the screened hybrid HSE06 and the GGAs PBEsol and RPBE were each set to relax the defect in that cell, and to move it there along the highest of those modes, up to three (only the highest of a degenerate set), allowing for a small change in their shape. All keep that one lattice. Each method's own would change its values. There is no dispersion term, spin–orbit coupling, temperature or zero-point expansion of the lattice.", "lab_check": "For modes of heavier atoms, r²SCAN passed a check against 45 measured lines in semiconductors, with none in an oxide. It found no mode for one. Its harmonic values of the rest were 2.0% off on average and 9% at worst, and its changes between defects in one host were 8% off, with the right sign in 269 of the 270 that were over 3%. HSE06 was about 2% off, and PBEsol and RPBE 3 to 4% too low. Over both H and heavier atoms, 45 isotope shifts were 4.6% off. Most of the measured lines were read in abstracts, reviews and tables, and no mode in a gap of the host's bands was among them.", "known_error": "In 95 defects in oxides, nitrides and other crystals with wide gaps, a cell of about twice this size changed local modes by 0.5% on average and 2.6% at most, but for one that relaxed otherwise. A 2×2×2 k-mesh changed those of about 120 defects by 0.2% on average and 3% at most. Harder PAW files at 950 eV changed 115 defects' modes by 0.5% on average and 7% at most. Moving every atom changed three defects' by at most 0.2%. A mode near a band's edge can count as local in one cell and not in another, and one can be missed if it's weakly localised, above all in a gap, or if it lies mostly on a displaced neighbour. Under 1,000 cm⁻¹ HSE06's values, which come from its forces, are now and then rough. ", "definitions": "A local mode here lies outside the perfect crystal's phonon bands (over 1% above their top, or in a gap and 2.5% clear of them), and has at least 30% of its kinetic energy on the light atoms and their neighbours. The defect's other atoms may have modes of their own, which are given apart, and only where they were calculated and lie over 2% above the bands. The point group is that of the atoms within about 3 Å of the defect, to 0.05 Å. Modes that it makes degenerate are given as one, at their mean, since the cell's shape and its k-points can split them, and can lower the point group too. Wavenumbers are harmonic unless they're called anharmonic, and are for each element's commonest isotope. Whether a mode shows in infrared absorption or Raman scattering isn't calculated. A light atom's force constants and own wavenumbers are with every other atom held, along its three principal axes, and aren't lines of a spectrum. Its quartiles are those of the wavenumbers among which its kinetic energy along that axis is shared once all atoms move. Inside the host's bands these are rough, since they rest mostly on the perfect crystal's force constants, and are no sharp lines. A small v is a vacancy.", "notes": ["In the run with a net spin of 3 μB the energy stopped changing before the density was self-consistent, so that energy is rough."], "structure_in_r²SCAN": {"shape": "One Si lies 0.62 Å from an 8-fold site of Hf, with 3 O at 1.67 to 1.77 Å. One Al lies on a 4-fold site of Si, with 4 O at 1.72 to 1.75 Å. Those two atoms are 3.34 Å apart.", "point_group": "C1", "atoms_Å": {"Al#1": "0.000 0.000 0.000", "O#2": "-0.034 -1.251 1.183", "O#3": "0.000 1.270 1.167", "O#4": "-1.258 0.019 -1.191", "O#5": "1.242 -0.097 -1.225", "Si#6": "2.793 -0.257 -1.815"}, "largest_force_left_eV/Å": 0.008}, "electrons_in_r²SCAN": {"net_spin_μB": 1, "moments_in_the_atoms'_spheres_μB": {"Si#6": 0.4}, "least_gap_within_one_spin_at_the_k_point_eV": 2.93, "energies_of_other_net_spins_above_it_unrelaxed_eV": {"3 μB": 5.82}}, "top_of_the_host's_phonon_bands_in_r²SCAN": "1117 cm⁻¹, from the force constants of a perfect cell of 180 sites. Those lack the long-range field of the longest longitudinal optical waves, which may lie higher, or in a gap. Without that field a gap among the optical bands can also close, and a mode in it then isn't listed.", "local_modes": [{"r²SCAN_wavenumber_cm⁻¹": 832, "degeneracy": 1, "lies": "in the gap between the host's phonon bands, from 681 to 877 cm⁻¹", "shares_of_its_kinetic_energy": {"O#3": 0.36, "O#2": 0.27, "Al#1": 0.21}, "moves_for_a_longest_of_1": {"Al#1": "0.03 -0.59 -0.01", "O#2": "0.01 0.68 -0.54", "O#3": "0.00 0.81 0.59", "O#4": "-0.08 0.00 -0.06"}, "changes_of_bonds_with_those_moves": {"Al#1–O#2": -1.29, "Al#1–O#3": 1.43, "Al#1–O#4": 0.13}, "direction_of_Al#1's_move": "89° from the c axis", "by_method_cm⁻¹": {"r²SCAN": 832, "HSE06": 821, "PBEsol": 812, "RPBE": 827}, "methods'_range_as_%_of_their_mean": 2.4}, {"r²SCAN_wavenumber_cm⁻¹": 825, "degeneracy": 1, "lies": "in the gap between the host's phonon bands, from 681 to 877 cm⁻¹", "motion": "It mainly stretches O#4–Al#1.", "shares_of_its_kinetic_energy": {"O#4": 0.53, "Al#1": 0.14, "O#5": 0.07, "O#2": 0.04}, "moves_for_a_longest_of_1": {"Al#1": "0.36 0.03 0.15", "O#2": "0.00 -0.23 0.14", "O#3": "0.01 0.12 0.05", "O#4": "-0.80 0.01 -0.60", "O#5": "-0.30 0.03 0.21", "Si#6": "0.11 -0.02 -0.04"}, "changes_of_bonds_with_those_moves": {"Al#1–O#2": 0.19, "Al#1–O#4": 1.36, "Al#1–O#5": -0.51}, "isotopes_in_r²SCAN": [{"change": "¹⁸O in place of ¹⁶O at O#4", "wavenumber_cm⁻¹": 798, "shift_cm⁻¹": -27.2}], "by_method_cm⁻¹": {"r²SCAN": 825, "HSE06": 816, "PBEsol": 802, "RPBE": 815}, "methods'_range_as_%_of_their_mean": 2.8}], "light_atoms_in_r²SCAN": [{"atom": "Al#1", "neighbours_Å": {"O#2": 1.722, "O#3": 1.725, "O#4": 1.732, "O#5": 1.747}, "principal_axes": [{"axis": "0.04 0.01 1.00", "force_constant_eV/Å²": 44.2, "own_wavenumber_cm⁻¹": 668, "quartiles_cm⁻¹": [400, 620, 900]}, {"axis": "-0.17 0.99 -0.01", "force_constant_eV/Å²": 26.8, "own_wavenumber_cm⁻¹": 519, "quartiles_cm⁻¹": [340, 380, 540]}, {"axis": "0.99 0.17 -0.04", "force_constant_eV/Å²": 23.5, "own_wavenumber_cm⁻¹": 486, "quartiles_cm⁻¹": [260, 450, 510]}]}], "bonds_by_method_Å": {"mean from Al#1 to O#2, O#3, O#4 and O#5": {"r²SCAN": 1.731, "HSE06": 1.734, "PBEsol": 1.738, "RPBE": 1.734}}, "host_crystal": {"primitive_cell_Å": ["3.2906 3.2906 2.9854", "-3.2906 -3.2906 2.9854", "3.2906 -3.2906 -2.9854"], "supercell_matrices": {"96 sites": [[-2, 0, 0], [0, 0, -2], [-2, -2, -2]]}}, "run_times": ["r²SCAN relaxation, force constants and local modes, in VASP, in the small cell (96 atoms): 11,427 s on 16 vCPUs (AMD EPYC).", "HSE06 relaxation and displacements, in VASP, in the small cell (96 atoms): 8,630 s on 32 vCPUs (AMD EPYC).", "PBEsol relaxation and displacements, in VASP, in the small cell (96 atoms): 1,361 s on 16 vCPUs (AMD EPYC).", "RPBE relaxation and displacements, in VASP, in the small cell (96 atoms): 1,989 s on 16 vCPUs (Intel Xeon).", "r²SCAN single point at another spin, in VASP, in the small cell (96 atoms): 1,355 s on 16 vCPUs (AMD EPYC)."]}